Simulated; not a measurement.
{"material": "Fm-3m Co₂FeAl(111) on P-3m1 La₂O₃(0001)", "family": "metals on semiconductors and insulators", "design": {"substrate": "La2O3", "film": "Co2FeAl", "fit": 1}, "method": "One abrupt interface between two stoichiometric slabs in vacuum, at 0 K, with the film strained to the substrate. Indices are on the axes of each space group's standard setting. Each crystal was relaxed beforehand in r²SCAN+rVV10 in VASP. The learned potential PET-MAD ranked its faces and endings, and with D3 chose the arrangement, and but for magnetic metals and some other magnets set the film's thinning and inner displacements and each slab's far face, which DFT holds as they are. r²SCAN+rVV10 in our DFT code (PAW, 480 eV, dipole correction) relaxed up to 6 Å on each side of the interface, and the same atoms of each slab alone, for up to three pairs of endings. The values are those of the pair with the highest work of separation less the cost of its two cuts, which is the potential's less what the bare slabs gain in DFT. Band edges are those of the unstrained bulk crystals in HSE06, plus any spin–orbit shift from r²SCAN in VASP, lined up by the atoms' potentials in each slab's middle, and followed to the interface along any field there.", "check_against_measurements": {"summary": "The barriers were compared with published measurements on 249 pairs, whatever face was measured and with a pair's two barriers related by its measured gap, and were 0.45 eV off for electrons and 0.53 for holes (root mean square), with the largest misses on wide gaps. Their differences between two substrates under one metal beat predicting none, though for electrons only narrowly without the gaps of over 5 eV, but those between two metals on one substrate didn't: they were 0.44 eV off against 0.38, though 70% of those measured at 0.2 eV or more had the right sign. The works were compared with those of 62 pairs, mostly from liquid drops on ceramics or glass and then raised by 28% (the median by which the solid metals' calculated surface energies exceed their liquids' measured surface tensions), and were 0.76 J/m² too high on average, most of all on nitrides, SiC and diamond, and their differences were worse than predicting none (1.04 against 0.54 J/m²). The dipole is unchecked. Where two metals' barriers were calculated to differ by 0.65 eV or more, the measured difference was typically a third of that, so a ranking of metals is the calculation's, and may not hold in real contacts. The 25 electron barriers that were calculated at 0.6 eV or less, with 1.5 eV or more for holes, were 0.5 eV too low on average. About a fifth of the library was added after this comparison: most of its magnets, ordered alloys and semimetals, every crystal of over 24 atoms, and those with Pr, Nd or a noble gas. Eleven electron barriers with those metals, seven of them Cr's, were then 0.77 eV off, or 0.43 without Cr on BN, which was 2.2 eV too low. Three more were stopped unfinished.", "properties": {"electron barrier": {"bar": "missed, with an error in a change of substrate of 0.63 eV, against a bar of 0.40 and 1.31 for predicting no change", "least_change_taken_as_resolved": "0.65 eV"}, "hole barrier": {"bar": "missed, with an error in a change of substrate of 0.80 eV, against a bar of 0.40 and 1.71 for predicting no change", "least_change_taken_as_resolved": "0.8 eV"}}, "failed": {"a barrier's change between two metals on one substrate": "an error of 0.44 eV, against a bar of 0.40 and 0.38 for predicting no change", "work of separation": "an error in a change of 1.04 J/m², against a bar of 0.45 and 0.54 for predicting no change"}}, "known_limit": "Against measurements of liquid metals on crystals with a gap, this method's works of separation did worse than predicting no change. They are those of ideal, clean faces, and can be many times the measured ones, above all on diamond, SiC and nitrides.", "warnings": ["Nothing tests how far the two crystals would react in time, or whether this interface could be grown. Other faces, endings or oxygen contents can give very different values."], "substrate": {"formula": "La2O3", "space_group": "P-3m1", "lattice_lengths_A": [3.924, 3.924, 6.077], "face": "(0001)", "cells_in_the_ending": 1, "outer_planes_before_relaxing": "O, La at 0.7 Å, O at 2.1 Å", "on_the_relaxed_bare_face": "each element's outermost atom lies at a depth of 0.0 Å for O and 0.6 Å for La", "hse06_gap_eV": 5.27, "r2scan_rvv10_gap_without_spin_orbit_coupling_eV": 4.18, "spin_orbit_coupling_included": true, "bare_ionisation_energy_eV": 6.37, "bare_electron_affinity_eV": 1.09}, "film": {"formula": "Co2FeAl", "space_group": "Fm-3m", "lattice_lengths_A": [5.644, 5.644, 5.644], "face": "(111)", "cells_in_the_ending": 1, "outer_planes_before_relaxing": "Al, Co at 0.8 Å, Fe at 1.6 Å, Co at 2.4 Å", "on_the_relaxed_bare_face": "each element's outermost atom lies at a depth of 0.0 Å for Al, 0.8 Å for Co and 1.5 Å for Fe", "note": "The lattice lengths are the unstrained crystal's, and the bare levels the strained film's.", "bare_work_function_eV": 4.36}, "fit": "1 cell of Co₂FeAl(111) on 1 of La₂O₃(0001), with [01-1] along [11-20], in 13.3 Å² and 31 atoms; the film is strained by −1.7% and −1.7% in the plane and +1.8% along its normal", "values": {"electron_barrier_eV": 1.34, "hole_barrier_eV": 3.94, "work_of_separation_J_per_m2": 2.24, "shortest_distance_across_A": 1.85, "interface_dipole_eV": 1.93}, "standard_errors": {"work_of_separation_J_per_m2": 0.04, "electron_barrier_eV": 0.25, "hole_barrier_eV": 0.25, "interface_dipole_eV": 0.43, "shortest_distance_across_A": 0.01}, "definitions": {"electron_barrier_eV": "The substrate's conduction edge less the Fermi level.", "hole_barrier_eV": "The Fermi level less the substrate's valence edge.", "work_of_separation_J_per_m2": "The energy to part the interface into two relaxed slabs, with the film still strained.", "shortest_distance_across_A": "The shortest distance between an atom of the substrate and one of the film.", "interface_dipole_eV": "How far joining raises the film's levels against the substrate's, from where a common vacuum level puts them.", "standard_errors": "Rough allowances for tied endings, a field in a slab, charge in r²SCAN's bands or a semimetal's gap on the k-mesh. They aren't statistical, and leave out the method's own error."}, "search": ["the learned potential PET-MAD, with D3's dispersion, relaxed 48 placings of 3 pairs of endings, and has a work of separation of 2.72 J/m² for this one", "La₂O₃ ends, before relaxing and in one cell of its face, in O, La at 0.7 Å, O at 2.1 Å", "Co₂FeAl ends, before relaxing and in one cell of its face, in Al, Co at 0.8 Å, Fe at 1.6 Å, Co at 2.4 Å", "the potential has no spin, and was given Ni in place of Co and Cr in place of Fe", "in the search, ferromagnetic Co₂FeAl kept its bulk's structure throughout"], "other_endings": ["in the same DFT with Co₂FeAl ending in Co, Fe at 0.8 Å, Co at 1.6 Å, Al at 2.4 Å, which ranks 0.05 J/m² behind: electron barrier 1.83 eV, hole barrier 3.44 eV, dipole +1.07 eV and work of separation 2.16 J/m², with a bare work function of 3.99 eV for Co₂FeAl and Co–O nearest across (its joined cell's furthest atom, of O, moved 0.14 Å)", "in the same DFT with Co₂FeAl ending in Fe, Co at 0.8 Å, Al at 1.6 Å, Co at 2.4 Å, which ranks 0.21 J/m² behind: electron barrier 1.52 eV, hole barrier 3.76 eV, dipole +1.63 eV and work of separation 2.27 J/m², with a bare work function of 4.24 eV for Co₂FeAl and Fe–O nearest across (its joined cell's furthest atom, of Fe, moved 0.13 Å)", "another pair of endings ties with the first, in this ranking or in the potential's alone, so its values could have come first"], "bonding": "shortest distance across 1.85 Å (Al–O, the film's atom first); contacts within 1.17 times their covalent radii and 0.7 Å of both atoms' shortest: Al–O 7.5 per nm² at 1.85 Å, Co–La 7.5 per nm² at 3.30 Å", "structure": {"cell_A": [[3.924, 0.0, 0.0], [-1.962, 3.398, 0.0], [0.0, 0.0, 44.8]], "symbols": "O La O La O O La O La O O La O La O Co Fe Co Al Co Fe Co Al Co Fe Co Al Co Fe Co Al", "substrate_atoms": 15, "positions_from_the_learned_potential_A": [[-0.0, 2.26, 7.02], [1.96, 1.13, 7.65], [0.0, 0.01, 9.18], [-0.0, 2.26, 10.67], [1.96, 1.13, 11.35], [-0.0, 2.27, 13.11], [1.96, 1.13, 13.77], [0.0, 0.0, 15.26], [-0.0, 2.27, 16.75], [1.96, 1.13, 17.41], [-0.0, 2.27, 19.23], [1.96, 1.13, 19.82], [3.9, 0.01, 21.44], [-0.02, 2.28, 22.82], [1.94, 1.14, 23.51], [1.94, 1.15, 37.78], [3.9, 0.02, 36.95], [-0.03, 2.28, 36.12], [1.94, 1.15, 35.29], [3.9, 0.02, 34.46], [-0.03, 2.28, 33.63], [1.94, 1.15, 32.81], [3.9, 0.02, 31.98], [-0.03, 2.28, 31.15], [1.94, 1.15, 30.32], [3.9, 0.02, 29.49], [-0.03, 2.28, 28.66], [1.94, 1.15, 27.83], [3.9, 0.02, 27.0], [-0.03, 2.28, 26.17], [1.94, 1.15, 25.34]], "relaxed_positions_A": [[-0.0, 2.26, 7.02], [1.96, 1.13, 7.65], [0.0, 0.01, 9.18], [-0.0, 2.26, 10.67], [1.96, 1.13, 11.35], [0.0, 2.27, 13.11], [1.96, 1.13, 13.77], [0.0, 0.0, 15.26], [0.0, 2.27, 16.75], [1.96, 1.13, 17.41], [-0.0, 2.27, 19.2], [1.96, 1.13, 19.87], [3.92, 0.0, 21.38], [-0.01, 2.27, 22.88], [1.95, 1.14, 23.47], [1.95, 1.14, 37.63], [3.91, 0.01, 36.8], [-0.02, 2.28, 35.97], [1.95, 1.14, 35.14], [3.91, 0.01, 34.31], [-0.02, 2.28, 33.48], [1.95, 1.14, 32.65], [3.91, 0.01, 31.82], [-0.02, 2.28, 30.99], [1.95, 1.14, 30.16], [3.91, 0.01, 29.36], [-0.01, 2.27, 28.56], [1.95, 1.14, 27.75], [3.91, 0.01, 26.77], [-0.01, 2.27, 26.19], [1.95, 1.14, 25.32]], "largest_force_eV_per_A": 0.046}, "run_times": ["structure search with the learned potential PET-MAD and D3 (31 atoms): 101 s on 16 vCPUs (Intel Xeon).", "r²SCAN+rVV10 potentials and edges of a bulk crystal in our DFT code (5 atoms): 6 s on 16 vCPUs (AMD EPYC).", "HSE06 band edges of a bulk crystal in our DFT code (5 atoms): 7 s on 16 vCPUs (AMD EPYC).", "r²SCAN+rVV10 relaxation of a slab in our DFT code, 7 runs (15 to 31 atoms): 24 to 392 s each on 16 vCPUs (AMD EPYC).", "r²SCAN+rVV10 single point of a slab in our DFT code, 7 runs (15 to 31 atoms): 18 to 249 s each on 16 vCPUs (AMD EPYC)."]}